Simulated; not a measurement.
{"series": "Selective deposition: MoOCl₄ [tetrachlorooxomolybdenum] on a layer of each inhibitor on bare TiN(100)", "what_changes": "the inhibitor", "about": "These values are gathered from the members' own records, and the series may have further members that aren't given here. A pair of members is compared in the methods that have both. The methods disagree on it if two put it in opposite orders, each by more than any stated margin, and it's otherwise too close to tell if one is within that margin. Signs are counted likewise. A percentage is null where the mean size is within the margin. Agreement between methods doesn't show that they're right.", "quantities": [{"quantity": "the whole precursor's adsorption energy on the full layer, in eV", "methods_and_checks": ["Plane-wave PAW DFT on slabs in the DFT code. Learned potentials proposed the structures, r²SCAN+rVV10 converged them, and any other method is a single point on those. Energies have no zero-point terms. Each member has the fastest of its searched reactions, by transition-state theory at 250 °C and 10 Pa, so the sort can change along the series. A product can fall back until its by-product leaves, or until a further step uses it up, which is assumed to take a second. An H atom that splits off an arriving molecule on a metal is assumed not to return. The layer is one packing in a small periodic cell, on an ideal slab, and a missing molecule repeats in every cell. A real layer has a range of gaps, and boundaries and dirt, and can spread aside to make room. A co-reactant can also change it, as by hydrolysing a silane's remaining ligands. So these numbers don't say whether a real film grows. No barrier in a layer has been checked against a measurement. Forty cases on layers were searched again, from another seed and with twice the effort. In r²SCAN+rVV10, 76 bound states moved by 0.06 eV on average (5% of the binding), and three were lower by 0.2 to 0.9 eV. 126 reactions' tops moved by 0.15 eV (13% of their mean distance from the gas's level): 12 were lower by 0.2 to 1.3 eV, and 14 higher by 0.2 to 1.0. So the fastest rate at 250 °C moved over a hundredfold on 17 of 75 faces. Both searches share their potentials and their rules for sites, and can miss the same path. These are calculated steps on ideal slabs, and no forecast of whether or where a film grows, even where the methods agree. A rule that we built on such steps called 22 of 50 published cases of selective deposition rightly (44%), where always saying “no selectivity” gets 25."], "members": [{"member": "AcOH [acetic acid]", "note": "It's held by a transfer of charge, with no bond, and so this depends on its coverage.", "r²SCAN+rVV10": -2.25, "rev-vdW-DF2": -1.72, "optB88-vdW": -1.98}, {"member": "BuSH [butanethiol]", "note": "It's held by a transfer of charge, with no bond, and so this depends on its coverage.", "r²SCAN+rVV10": -1.19, "rev-vdW-DF2": -0.97, "optB88-vdW": -1.19}, {"member": "EtOH [ethanol]", "note": "It's held by a transfer of charge, with no bond, and so this depends on its coverage.", "r²SCAN+rVV10": -1.78, "rev-vdW-DF2": -1.41, "optB88-vdW": -1.68}, {"member": "Hacac [acetylacetone (enol)]", "note": "It's held by a transfer of charge, with no bond, and so this depends on its coverage.", "r²SCAN+rVV10": -2.74, "rev-vdW-DF2": -2.22, "optB88-vdW": -2.48}, {"member": "SiMe₂(NMe₂)₂ [bis(dimethylamino)dimethylsilane]", "r²SCAN+rVV10": -5.83, "rev-vdW-DF2": -4.72, "optB88-vdW": -5.0}, {"member": "aniline", "note": "It's held by a transfer of charge, with no bond, and so this depends on its coverage.", "r²SCAN+rVV10": -1.44, "rev-vdW-DF2": -1.13, "optB88-vdW": -1.37}, {"member": "butanal", "note": "It's held by a transfer of charge, with no bond, and so this depends on its coverage.", "r²SCAN+rVV10": -1.7, "rev-vdW-DF2": -1.38, "optB88-vdW": -1.71}, {"member": "pyridine", "note": "It's held by a transfer of charge, with no bond, and so this depends on its coverage.", "r²SCAN+rVV10": -2.77, "rev-vdW-DF2": -2.27, "optB88-vdW": -2.55}]}, {"quantity": "the energy of the fastest reaction's top on the full layer, from the reactants, in eV"}, {"quantity": "the whole precursor's adsorption energy on the layer with one molecule missing, in eV", "methods_and_checks": ["Plane-wave PAW DFT on slabs in the DFT code. Learned potentials proposed the structures, r²SCAN+rVV10 converged them, and any other method is a single point on those. Energies have no zero-point terms. Each member has the fastest of its searched reactions, by transition-state theory at 250 °C and 10 Pa, so the sort can change along the series. A product can fall back until its by-product leaves, or until a further step uses it up, which is assumed to take a second. An H atom that splits off an arriving molecule on a metal is assumed not to return. The layer is one packing in a small periodic cell, on an ideal slab, and a missing molecule repeats in every cell. A real layer has a range of gaps, and boundaries and dirt, and can spread aside to make room. A co-reactant can also change it, as by hydrolysing a silane's remaining ligands. So these numbers don't say whether a real film grows. No barrier in a layer has been checked against a measurement. Forty cases on layers were searched again, from another seed and with twice the effort. In r²SCAN+rVV10, 76 bound states moved by 0.06 eV on average (5% of the binding), and three were lower by 0.2 to 0.9 eV. 126 reactions' tops moved by 0.15 eV (13% of their mean distance from the gas's level): 12 were lower by 0.2 to 1.3 eV, and 14 higher by 0.2 to 1.0. So the fastest rate at 250 °C moved over a hundredfold on 17 of 75 faces. Both searches share their potentials and their rules for sites, and can miss the same path. These are calculated steps on ideal slabs, and no forecast of whether or where a film grows, even where the methods agree. A rule that we built on such steps called 22 of 50 published cases of selective deposition rightly (44%), where always saying “no selectivity” gets 25."], "members": [{"member": "AcOH [acetic acid]", "r²SCAN+rVV10": -4.09, "rev-vdW-DF2": -3.1, "optB88-vdW": -3.54}, {"member": "BuSH [butanethiol]", "note": "It binds more strongly beyond a barrier to its entry. It's held by a transfer of charge, with no bond, and so this depends on its coverage.", "r²SCAN+rVV10": -1.35, "rev-vdW-DF2": -1.08, "optB88-vdW": -1.34}, {"member": "EtOH [ethanol]", "r²SCAN+rVV10": -3.2, "rev-vdW-DF2": -2.04, "optB88-vdW": -2.47}, {"member": "Hacac [acetylacetone (enol)]", "r²SCAN+rVV10": -3.23, "rev-vdW-DF2": -2.46, "optB88-vdW": -2.85}, {"member": "SiMe₂(NMe₂)₂ [bis(dimethylamino)dimethylsilane]", "r²SCAN+rVV10": -6.59, "rev-vdW-DF2": -5.45, "optB88-vdW": -5.78}, {"member": "aniline", "r²SCAN+rVV10": -4.21, "rev-vdW-DF2": -3.58, "optB88-vdW": -3.89}, {"member": "butanal", "note": "It's held by a transfer of charge, with no bond, and so this depends on its coverage.", "r²SCAN+rVV10": -1.81, "rev-vdW-DF2": -1.32, "optB88-vdW": -1.67}, {"member": "hexyne [3-hexyne]", "r²SCAN+rVV10": -5.43, "rev-vdW-DF2": -4.37, "optB88-vdW": -4.69}, {"member": "pyridine", "r²SCAN+rVV10": -3.06, "rev-vdW-DF2": -2.42, "optB88-vdW": -2.81}]}, {"quantity": "the energy of the fastest reaction's top on the layer with one molecule missing, from the reactants, in eV"}]}